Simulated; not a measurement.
{"property": "nucleation of a metal on a surface: a small cluster, flat against heaped", "metal": "Rh", "atoms": 5, "substrate": "α-cristobalite SiO₂(101) with 4.9 Cl per nm²", "series": ["Rh clusters on α-cristobalite SiO₂(101) with 4.9 Cl per nm², by the number of atoms", "Clusters of 5 atoms on α-cristobalite SiO₂(101) with 4.9 Cl per nm², by the metal", "Clusters of 5 Rh atoms, by the substrate"], "slab": "The slab was cut from the bulk crystal, with two sheets of tetrahedra. Its lowest layers are held at the bulk's places, and their cut bonds are capped with H. Its top was annealed with the learned potential PET-MAD-S 1.6, and r²SCAN+rVV10 then chose among several forms. Its cell has 104 atoms.", "method": "Plane-wave PAW DFT, with a dipole correction, a 2×2 k-mesh and 0.03 eV of Gaussian smearing, from which the energies are extrapolated to none. r²SCAN+rVV10 (cutoff 570 eV) chose the structures. PBEsol (510 eV) and rev-vdW-DF2 (510 eV) relaxed those again wherever they give a value, with no wider search. All are on r²SCAN+rVV10's lattice. In the DFT code each final energy had a search for lower electronic states with collinear spins, which doesn't try every magnetic order. There is no spin–orbit, zero-point or thermal term, and no vibrations were calculated. The free atom is in each method's lowest state, which needn't be the real atom's.", "search": "The learned potentials PET-MAD-S v1.6.0 and PET-OMat-S v1.0.0 (with D3) and a third one relaxed 522 random, grown and altered starts, and any that split or came within 4.3 Å of its periodic image was dropped. r²SCAN+rVV10 at 450 eV on a 1×1 k-mesh shifted off Γ began to relax 19 of their low structures, and went on with 4, of which 3 had the full settings. A potential also chose some of the relaxations' steps, but every structure here ends on DFT's own forces (at most 0.06 eV/Å, or 0.08 in the other relaxed methods).", "definitions": "A cluster is heaped if an atom sits on top of others, or stands over 1.2 Å above one and clearly further from the slab, so an upright one counts. Any other is called flat, and can be tilted, puckered or even three-dimensional. Either may be a saddle. One under which a bond of the slab has parted counts apart, as reacted. Reactions, alloying and defects weren't searched for. But for their difference, the energies are of the lower of flat and heaped, and a positive binding is a gain.", "known_errors": "This method missed our own marks against measurements. In r²SCAN+rVV10, dimers' binding on metals had a median error of 47% (0.09 eV; always guessing the measured median gives 34%), too strong in 6 of 14, with the right sign in 10 of 11 changes over 0.1 eV. Lone atoms' binding, nearly all on metals, had a median error of 26% (0.53 eV; always guessing the measured median gives 15%), too strong in 21 of 26, with the right sign in 48 of 62 changes over 0.1 eV. Whether the flat cluster of six is the lower gave the observed wetting in 50 of 59 pairs, and wrongly said 'wets' in 9 and 'does not wet' in 0, while guessing that metals alone are wetted gets 50. No nitride, silica or passivated face was among these. A search of twice the effort from another seed, on 25 random pairs of this sort, ended over 0.1 eV lower for 8 of 129 structures and as much higher for 1 (by at most 1.2 eV, or 11% of that one's binding against free atoms). It found 6 forms that the first hadn't, and missed 3. With a denser mesh (and a metal one layer thicker) or a wider sheet, the binding per atom of 12 clusters of four against free atoms moved by at most 0.09 eV (2%). Heaped less flat moved by at most 0.11 eV (10% of its mean size), but for one case whose new search missed the lowest heap, by 2.0 eV.", "doubts": ["Some of these results are doubtful; see the notes after them."], "note": "Its flat form's atoms differ in height by 1.1 Å, so that form isn't a level layer.", "energies_eV": {"heaped less flat, for the whole cluster (positive if flat is lower)": {"r²SCAN+rVV10": -1.86}, "binding per atom, against lone adatoms": {"r²SCAN+rVV10": 1.59, "PBEsol": 1.6, "rev-vdW-DF2": 1.77}, "binding of the last atom, against a lone adatom": {"r²SCAN+rVV10": 2.44, "PBEsol": 2.52, "rev-vdW-DF2": 2.6}, "energy per atom over the bulk metal": {"r²SCAN+rVV10": 2.75, "PBEsol": 2.81, "rev-vdW-DF2": 2.69}, "binding per atom, against free atoms": {"r²SCAN+rVV10": 3.04, "PBEsol": 3.87, "rev-vdW-DF2": 3.43}, "binding against two clusters, of 3 and 2 atoms": {"r²SCAN+rVV10": 4.44, "PBEsol": 5.1, "rev-vdW-DF2": 4.75}}, "agreement_on_the_sign": {"binding per atom, against lone adatoms": "all 3 methods agree"}, "changes_of_form": ["In PBEsol the flat cluster reacted with the surface.", "In rev-vdW-DF2 the flat cluster reacted with the surface."], "reacted_over_the_lowest_intact_in_r²SCAN+rVV10_eV": -1.14, "structures_in_r²SCAN+rVV10": {"surface_cell_ang": [[12.86, 0.0], [-2.05, 12.69]], "flat": {"shape": "planar", "raised_atoms": 0, "distances_between_neighbours_ang": [2.32, 2.34, 2.35, 2.41, 2.45, 2.46, 3.25], "each_atom's_nearest_in_the_slab_ang": ["Cl 2.49", "Cl 2.94, O 2.96, O 3.18, Si 3.24", "Cl 2.50", "Cl 2.70", "Cl 2.45"], "heights_over_the_clean_slab's_highest_atom_but_H_ang": [0.57, 0.29, 0.71, 1.39, 0.67], "largest_move_of_a_slab_atom_but_H_ang": 0.62, "bader_charge_e": 0.07, "atoms'_Hirshfeld_moments_muB": [0.9, 1.2, 0.9, 1.2, 0.9], "moment_of_the_cell_muB": 5.0, "highest_filled_and_lowest_empty_level_on_the_mesh_from_the_vacuum_eV": [-4.2, -3.66], "binding_within_the_cluster_lifted_off_and_frozen_eV": 11.8, "binding_of_that_frozen_cluster_to_the_slab_eV": 1.52, "distance_to_its_periodic_image_ang": 8.4, "atoms_from_its_middle_ang": ["Rh 0.73 1.02 -0.16", "Rh 1.90 -0.98 -0.43", "Rh -0.07 -2.12 -0.02", "Rh -1.27 -0.14 0.66", "Rh -1.29 2.22 -0.05"], "nearest_slab_atoms_ang": ["Cl -1.52 4.42 -1.10", "Cl 2.84 1.67 -1.31", "Cl 0.58 -4.44 -0.66", "Cl -3.26 -1.32 -0.73", "O 2.33 -2.97 -2.59", "O 3.40 -0.61 -3.22", "Si 0.94 -3.78 -2.57", "O -0.32 -2.95 -3.14", "Si 2.50 0.73 -3.13", "O -1.45 0.15 -2.66", "O -0.38 2.57 -3.24"]}, "heaped": {"shape": "three-dimensional", "raised_atoms": 1, "distances_between_neighbours_ang": [2.36, 2.4, 2.41, 2.45, 2.47, 2.48, 2.5, 2.56], "each_atom's_nearest_in_the_slab_ang": ["Cl 2.46", "Cl 4.26", "Cl 2.35", "O 2.18, Si 2.31", "Cl 2.50"], "heights_over_the_clean_slab's_highest_atom_but_H_ang": [1.28, 2.36, 1.24, 0.13, 0.21], "largest_move_of_a_slab_atom_but_H_ang": 1.23, "bader_charge_e": 0.16, "atoms'_Hirshfeld_moments_muB": [0.3, 0.4, 0.8, 0.9, 0.5], "moment_of_the_cell_muB": 3.0, "highest_filled_and_lowest_empty_level_on_the_mesh_from_the_vacuum_eV": [-4.25, -3.74], "binding_within_the_cluster_lifted_off_and_frozen_eV": 12.96, "binding_of_that_frozen_cluster_to_the_slab_eV": 2.22, "distance_to_its_periodic_image_ang": 9.9, "atoms_from_its_middle_ang": ["Rh -1.64 0.42 0.23", "Rh 0.55 0.32 1.31", "Rh -0.45 -1.66 0.20", "Rh 1.40 -0.60 -0.92", "Rh 0.15 1.53 -0.83"], "nearest_slab_atoms_ang": ["O 2.07 -1.02 -2.95", "Si 0.53 -1.79 -2.69", "Cl -0.67 -3.31 -1.46", "Cl -3.70 0.86 -1.03", "Cl 1.83 3.25 -1.50", "O -1.80 2.30 -2.87", "O -0.63 -0.88 -3.43", "O 0.55 2.38 -4.06"]}, "reacted": {"shape": "three-dimensional", "distances_between_neighbours_ang": [2.44, 2.44, 2.45, 2.49, 2.5, 2.51, 2.53, 2.57, 2.64], "each_atom's_nearest_in_the_slab_ang": ["Cl 2.45", "Si 2.27, Cl 2.46", "O 2.26, Si 2.54", "O 2.40, Cl 2.55, Si 2.68", "Cl 2.61"], "heights_over_the_clean_slab's_highest_atom_but_H_ang": [2.13, 0.37, 0.28, -0.14, 0.96], "slab_bonds_parted": {"Cl–Si": 1}, "largest_move_of_a_slab_atom_but_H_ang": 2.97, "bader_charge_e": 0.51, "atoms'_Hirshfeld_moments_muB": [0.6, 0.7, -0.1, 0.1, -0.4], "moment_of_the_cell_muB": 1.0, "highest_filled_and_lowest_empty_level_on_the_mesh_from_the_vacuum_eV": [-4.85, -4.24], "distance_to_its_periodic_image_ang": 9.2, "atoms_from_its_middle_ang": ["Rh -0.29 -0.08 1.41", "Rh -0.42 -2.05 -0.35", "Rh 1.31 -0.22 -0.44", "Rh -1.09 0.38 -0.86", "Rh 0.49 1.97 0.24"], "nearest_slab_atoms_ang": ["O 1.72 -0.57 -2.63", "Si 0.22 -1.37 -2.41", "O -0.87 -0.29 -3.15", "Cl -1.07 -2.32 2.01", "Cl -3.51 1.17 -0.71", "Cl 1.66 3.91 -1.08", "O -2.13 2.93 -2.58", "Cl -3.56 -2.52 -1.11", "Si -3.40 1.95 -2.61"]}}, "lone_adatom": {"binding_against_the_free_atom_eV": {"r²SCAN+rVV10": 1.44, "PBEsol": 2.26, "rev-vdW-DF2": 1.66}, "in_r²SCAN+rVV10": {"each_atom's_nearest_in_the_slab_ang": ["Cl 2.34, Cl 2.41, Cl 2.51"], "heights_over_the_clean_slab's_highest_atom_but_H_ang": [-0.36], "largest_move_of_a_slab_atom_but_H_ang": 0.4, "bader_charge_e": 0.07, "atoms'_Hirshfeld_moments_muB": [0.9], "moment_of_the_cell_muB": 1.0, "highest_filled_and_lowest_empty_level_on_the_mesh_from_the_vacuum_eV": [-4.05, -2.74]}}, "free_atom's_unpaired_electrons": {"r²SCAN+rVV10": 3.0, "PBEsol": 3.0, "rev-vdW-DF2": 3.0, "HSE06+D3(BJ)": 3.0}, "bulk_metal_cohesive_energy_eV": {"r²SCAN+rVV10": 5.79, "PBEsol": 6.67, "rev-vdW-DF2": 6.11}, "clean_slab_in_r²SCAN+rVV10": {"band_edges_from_the_vacuum_on_a_2x2_mesh_through_Gamma_eV": [-8.56, -1.8]}, "other_runs": "Those of the lone adatom, the clean slab and the other references are in this pair's record of two atoms, and each smaller cluster's in its own.", "notes_on_the_results": {"doubts": ["Under the heaped cluster, a slab atom over 4.5 Å away moved by 0.4 Å, so its energy may include a change of the surface itself.", "With 1, 2, 3, 4 and 5 Rh a reacted structure lies lower in r²SCAN+rVV10, so the intact ones that the energies use are only metastable."]}, "run_times": ["relaxations with a learned potential, and not DFT, 4 runs (109 atoms): 1 to 21 s each on one shared H100.", "search for a cluster's structures on the learned potential PET-MAD-S v1.6.0 (109 atoms): 755 s on 8 vCPUs (Intel Xeon).", "search for a cluster's structures on the learned potential PET-OMat-S v1.0.0 (109 atoms): 601 s on 8 vCPUs (Intel Xeon).", "r²SCAN+rVV10 points of a first look at a cluster, in the DFT code, 7 runs (109 atoms): 200 to 768 s each on 8 vCPUs (AMD EPYC, AMD EPYC 9755, Intel Xeon).", "r²SCAN+rVV10 points of a first look at a cluster (first steps chosen on PET-MAD-S v1.6.0, corrected to them), in the DFT code, 6 runs (109 atoms): 300 to 736 s each on 8 vCPUs (AMD EPYC, AMD EPYC 9755, Intel Xeon).", "r²SCAN+rVV10 points of a first look at a cluster (first steps chosen on PET-OMat-S v1.0.0, corrected to them), in the DFT code, 6 runs (109 atoms): 269 to 759 s each on 8 vCPUs (AMD EPYC, AMD EPYC 9755, Intel Xeon).", "r²SCAN+rVV10 points that relax a cluster (first steps chosen on PET-MAD-S v1.6.0, corrected to them), in the DFT code (109 atoms): 286 s on 8 vCPUs (AMD EPYC 9755).", "r²SCAN+rVV10 points that relax a cluster, in the DFT code, 3 runs (109 atoms): 520 to 679 s each on 8 vCPUs (AMD EPYC 9755, Intel Xeon).", "r²SCAN+rVV10 points that relax a cluster, with the search for lower states (first steps chosen on PET-MAD-S v1.6.0, corrected to them), in the DFT code (109 atoms): 1,691 s on 16 vCPUs (Intel Xeon).", "r²SCAN+rVV10 points that relax a cluster, with the search for lower states, in the DFT code, 2 runs (109 atoms): 1,322 to 1,976 s each on 16 vCPUs (Intel Xeon).", "PBEsol points that relax a cluster, with the search for lower states (first steps chosen on PET-MAD-S v1.6.0, corrected to them), in the DFT code (109 atoms): 1,694 s on 16 vCPUs (Intel Xeon Platinum 8375C).", "rev-vdW-DF2 points that relax a cluster, with the search for lower states (first steps chosen on PET-MAD-S v1.6.0, corrected to them), in the DFT code (109 atoms): 1,949 s on 16 vCPUs (Intel Xeon).", "r²SCAN+rVV10 single points of a cluster lifted off its slab, with the search for lower states, in the DFT code, 2 runs (5 atoms): 588 to 995 s each on 8 vCPUs (Intel Xeon).", "PBEsol points that relax a cluster, with the search for lower states, in the DFT code (109 atoms): 454 s on 16 vCPUs (Intel Xeon).", "rev-vdW-DF2 points that relax a cluster, with the search for lower states, in the DFT code (109 atoms): 719 s on 16 vCPUs (AMD EPYC 9755)."]}